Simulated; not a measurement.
{"material": "P6/mmm ThNi₂(10-10) on I-42m Cu₂CdSnTe₄(001)", "family": "metals on semiconductors and insulators", "design": {"substrate": "Cu2CdSnTe4", "film": "ThNi2", "fit": 1}, "method": "One abrupt interface between two stoichiometric slabs in vacuum, at 0 K, with the film strained to the substrate. Indices are on the axes of each space group's standard setting. Each crystal was relaxed beforehand in r²SCAN+rVV10 in VASP. The learned potential PET-MAD ranked its faces and endings, and with D3 chose the arrangement, and but for magnetic metals and some other magnets set the film's thinning and inner displacements and each slab's far face, which DFT holds as they are. r²SCAN+rVV10 in our DFT code (PAW, 480 eV, dipole correction) relaxed up to 6 Å on each side of the interface, and the same atoms of each slab alone, for up to three pairs of endings. The values are those of the pair with the highest work of separation less the cost of its two cuts, which is the potential's less what the bare slabs gain in DFT. Band edges are those of the unstrained bulk crystals in HSE06, plus any spin–orbit shift from r²SCAN in VASP, lined up by the atoms' potentials in each slab's middle, and followed to the interface along any field there.", "check_against_measurements": {"summary": "The barriers were compared with published measurements on 249 pairs, whatever face was measured and with a pair's two barriers related by its measured gap, and were 0.45 eV off for electrons and 0.53 for holes (root mean square), with the largest misses on wide gaps. Their differences between two substrates under one metal beat predicting none, though for electrons only narrowly without the gaps of over 5 eV, but those between two metals on one substrate didn't: they were 0.44 eV off against 0.38, though 70% of those measured at 0.2 eV or more had the right sign. The works were compared with those of 62 pairs, mostly from liquid drops on ceramics or glass and then raised by 28% (the median by which the solid metals' calculated surface energies exceed their liquids' measured surface tensions), and were 0.76 J/m² too high on average, most of all on nitrides, SiC and diamond, and their differences were worse than predicting none (1.04 against 0.54 J/m²). The dipole is unchecked. Where two metals' barriers were calculated to differ by 0.65 eV or more, the measured difference was typically a third of that, so a ranking of metals is the calculation's, and may not hold in real contacts. The 25 electron barriers that were calculated at 0.6 eV or less, with 1.5 eV or more for holes, were 0.5 eV too low on average. About a fifth of the library was added after this comparison: most of its magnets, ordered alloys and semimetals, every crystal of over 24 atoms, and those with Pr, Nd or a noble gas. Eleven electron barriers with those metals, seven of them Cr's, were then 0.77 eV off, or 0.43 without Cr on BN, which was 2.2 eV too low. Three more were stopped unfinished.", "properties": {"electron barrier": {"bar": "missed, with an error in a change of substrate of 0.63 eV, against a bar of 0.40 and 1.31 for predicting no change", "least_change_taken_as_resolved": "0.65 eV"}, "hole barrier": {"bar": "missed, with an error in a change of substrate of 0.80 eV, against a bar of 0.40 and 1.71 for predicting no change", "least_change_taken_as_resolved": "0.8 eV"}}, "failed": {"a barrier's change between two metals on one substrate": "an error of 0.44 eV, against a bar of 0.40 and 0.38 for predicting no change", "work of separation": "an error in a change of 1.04 J/m², against a bar of 0.45 and 0.54 for predicting no change"}}, "warnings": ["Spin–orbit coupling may close or invert Cu₂CdSnTe₄'s gap, which these edges don't allow for, so they may be out by a few tenths of an eV.", "Nothing tests how far the two crystals would react in time, or whether this interface could be grown. Other faces, endings or oxygen contents can give very different values."], "caution": "Some of these results are doubtful; see the notes after them.", "substrate": {"formula": "Cu2CdSnTe4", "space_group": "I-42m", "lattice_lengths_A": [6.214, 6.214, 12.35], "face": "(001)", "cells_in_the_ending": 1, "outer_planes_before_relaxing": "Cu, Te₂ at 1.3 Å (the cut goes through a plane of Cu₂, and leaves it partly filled, with Cu)", "on_the_relaxed_bare_face": "each element's outermost atom lies at a depth of 0.0 Å for Te, 0.0 Å for Cu, 1.7 Å for Cd and 1.8 Å for Sn", "hse06_gap_eV": 0.51, "r2scan_rvv10_gap_without_spin_orbit_coupling_eV": 0.17, "spin_orbit_coupling_included": true, "bare_ionisation_energy_eV": 4.88, "bare_electron_affinity_eV": 4.37}, "film": {"formula": "ThNi2", "space_group": "P6/mmm", "lattice_lengths_A": [4.066, 4.066, 3.759], "face": "(10-10)", "cells_in_the_ending": 1, "outer_planes_before_relaxing": "Ni, Ni at 1.2 Å, Th at 2.3 Å", "on_the_relaxed_bare_face": "each element's outermost atom lies at a depth of 0.0 Å for Ni and 1.9 Å for Th", "note": "The lattice lengths are the unstrained crystal's, and the bare levels the strained film's.", "bare_work_function_eV": 4.7}, "fit": "5 cells of ThNi₂(10-10) on 2 of Cu₂CdSnTe₄(001), with [2-423] along [110], in 77.2 Å² and 124 atoms; the film is strained by +4.5% and −3.3% in the plane and +0.7% along its normal", "values": {"electron_barrier_eV": 0.35, "hole_barrier_eV": 0.17, "work_of_separation_J_per_m2": 2.43, "shortest_distance_across_A": 2.42, "interface_dipole_eV": -0.01}, "standard_errors": {"electron_barrier_eV": 0.2, "hole_barrier_eV": 0.2, "interface_dipole_eV": 0.2}, "definitions": {"electron_barrier_eV": "The substrate's conduction edge less the Fermi level.", "hole_barrier_eV": "The Fermi level less the substrate's valence edge.", "work_of_separation_J_per_m2": "The energy to part the interface into two relaxed slabs, with the film still strained.", "shortest_distance_across_A": "The shortest distance between an atom of the substrate and one of the film.", "interface_dipole_eV": "How far joining raises the film's levels against the substrate's, from where a common vacuum level puts them.", "standard_errors": "Rough allowances for tied endings, a field in a slab, charge in r²SCAN's bands or a semimetal's gap on the k-mesh. They aren't statistical, and leave out the method's own error."}, "search": ["the learned potential PET-MAD, with D3's dispersion, relaxed 96 placings of 3 pairs of endings, and has a work of separation of 2.44 J/m² for this one", "Cu₂CdSnTe₄ ends, before relaxing and in one cell of its face, in Cu, Te₂ at 1.3 Å (the cut goes through a plane of Cu₂, and leaves it partly filled, with Cu)", "ThNi₂ ends, before relaxing and in one cell of its face, in Ni, Ni at 1.2 Å, Th at 2.3 Å"], "other_endings": ["in the same DFT with ThNi₂ ending in Ni, Th at 1.2 Å, Ni at 2.3 Å, which ranks 0.27 J/m² behind: electron barrier 0.39 eV, hole barrier 0.13 eV, dipole −0.50 eV and work of separation 2.11 J/m², with a bare work function of 4.26 eV for ThNi₂ and Ni–Cu nearest across (its joined cell's furthest atom, of Te, moved 2.14 Å; less sure, for charge in r²SCAN's own bands, a rearranged joined cell and a rearranged bare slab)", "in the same DFT with ThNi₂ ending in Th, Ni at 1.2 Å, Ni at 2.3 Å, which ranks 0.61 J/m² behind: electron barrier 0.40 eV, hole barrier 0.11 eV, dipole −1.70 eV and work of separation 1.87 J/m², with a bare work function of 3.07 eV for ThNi₂ and Ni–Cu nearest across (its joined cell's furthest atom, of Cu, moved 2.97 Å; less sure, for charge in r²SCAN's own bands, a rearranged joined cell, a rearranged bare slab and the start of a reaction or of mixing)"], "bonding": "shortest distance across 2.42 Å (Ni–Cu, the film's atom first); contacts within 1.17 times their covalent radii and 0.7 Å of both atoms' shortest: Ni–Cu 10.4 per nm² at 2.42–2.66 Å, Ni–Te 24.6 per nm² at 2.46–3.06 Å, Ni–Sn 3.9 per nm² at 2.51–2.98 Å, Ni–Cd 1.3 per nm² at 2.64 Å", "structure": {"cell_A": [[6.214, 6.214, 0.0], [-6.214, 6.214, 0.0], [0.0, 0.0, 50.4]], "symbols": "Cu Te Te Cd Sn Te Te Cu Cu Te Te Cd Sn Te Te Cu Cu Te Te Cd Sn Te Te Cu Cu Te Te Cd Sn Te Te Cu Cu Te Te Cd Sn Te Te Cu Cu Te Te Cd Sn Te Te Cu Cu Te Te Cd Sn Te Te Cu Cu Te Te Cd Sn Te Te Cu Th Ni Ni Th Ni Ni Th Ni Ni Th Ni Ni Th Ni Ni Th Ni Ni Th Ni Ni Th Ni Ni Th Ni Ni Th Ni Ni Th Ni Ni Th Ni Ni Th Ni Ni Th Ni Ni Th Ni Ni Th Ni Ni Th Ni Ni Th Ni Ni Th Ni Ni Th Ni Ni", "substrate_atoms": 64, "positions_from_the_learned_potential_A": [[-3.1, 6.24, 7.53], [-1.33, 7.89, 7.52], [1.37, 4.56, 7.52], [-3.11, 9.31, 9.23], [-0.0, 12.42, 9.3], [-4.66, 7.75, 11.04], [4.66, 4.67, 11.04], [0.0, 3.11, 12.36], [-3.11, 6.21, 12.36], [1.57, 4.65, 13.7], [-1.57, 7.78, 13.7], [0.0, 0.0, 15.45], [3.11, 3.11, 15.45], [4.65, 4.65, 17.21], [1.57, 1.57, 17.21], [-3.11, 6.21, 18.54], [0.0, 3.11, 18.54], [-1.54, 7.75, 19.87], [1.54, 4.67, 19.87], [3.11, 3.11, 21.63], [0.0, 0.0, 21.63], [1.54, 1.54, 23.38], [4.67, 4.67, 23.38], [0.0, 3.11, 24.71], [-3.11, 6.21, 24.71], [1.65, 4.53, 26.02], [-1.49, 7.71, 26.08], [5.47, 5.88, 27.78], [-2.78, 9.49, 27.87], [0.12, 9.49, 29.84], [-4.54, 7.48, 29.51], [5.27, 7.1, 30.23], [3.11, 6.24, 7.53], [-1.33, 1.68, 7.52], [1.37, 10.78, 7.52], [3.1, 9.31, 9.23], [-0.0, 6.21, 9.3], [1.55, 7.75, 11.04], [-1.56, 4.67, 11.04], [0.0, 9.32, 12.36], [3.11, 6.21, 12.36], [-4.65, 4.65, 13.7], [-1.57, 1.57, 13.7], [0.0, 6.21, 15.45], [-3.11, 3.11, 15.45], [-1.57, 4.65, 17.21], [1.57, 7.78, 17.21], [3.11, 6.21, 18.54], [-0.0, 9.32, 18.54], [4.67, 7.75, 19.87], [1.54, 10.89, 19.87], [-3.11, 3.11, 21.63], [0.0, 6.21, 21.63], [1.54, 7.75, 23.38], [-1.54, 4.67, 23.38], [0.0, 9.32, 24.71], [3.11, 6.21, 24.71], [1.42, 10.99, 26.11], [-1.62, 1.65, 25.96], [0.79, 6.78, 27.52], [2.65, 9.04, 27.72], [-1.61, 5.35, 29.54], [1.7, 5.05, 30.11], [3.15, 6.95, 29.16], [-2.14, 4.43, 42.88], [0.35, 3.18, 42.27], [-1.52, 2.56, 40.86], [-0.27, 5.04, 39.61], [2.22, 3.79, 38.52], [0.35, 3.18, 37.31], [-2.13, 4.42, 36.14], [0.4, 3.2, 34.97], [-1.74, 2.46, 34.3], [-0.3, 4.94, 32.73], [2.5, 2.97, 31.29], [0.01, 3.17, 30.41], [0.35, 9.4, 42.88], [2.83, 8.15, 42.27], [0.96, 7.53, 40.86], [2.22, 10.01, 39.61], [-1.51, 2.55, 38.52], [2.84, 8.15, 37.31], [0.36, 9.39, 36.14], [2.35, 7.99, 34.94], [0.95, 7.47, 33.12], [-3.93, 3.98, 32.64], [-1.65, 2.41, 32.01], [-2.37, 3.04, 29.9], [-3.38, 8.16, 42.88], [-0.9, 6.9, 42.27], [-2.76, 6.29, 40.86], [-1.51, 8.77, 39.61], [0.98, 7.52, 38.52], [-0.89, 6.9, 37.31], [-3.37, 8.15, 36.14], [-0.53, 6.98, 34.95], [-2.56, 6.35, 33.8], [-1.39, 8.79, 32.64], [2.1, 8.11, 31.09], [-0.01, 6.95, 30.85], [5.32, 6.91, 42.88], [-4.63, 5.66, 42.27], [-0.28, 11.26, 40.86], [0.97, 1.31, 39.61], [-2.75, 6.28, 38.52], [-4.62, 5.66, 37.31], [5.33, 6.91, 36.14], [-4.5, 5.72, 35.0], [-0.24, 11.3, 33.87], [0.92, 1.3, 32.76], [-2.77, 6.71, 31.34], [-4.13, 4.9, 30.06], [1.59, 5.67, 42.88], [4.07, 4.42, 42.27], [2.21, 3.8, 40.86], [3.46, 6.28, 39.61], [-0.26, 11.25, 38.52], [4.08, 4.42, 37.31], [1.6, 5.66, 36.14], [4.07, 4.39, 35.0], [2.28, 3.73, 33.66], [3.45, 6.15, 32.59], [-0.2, 11.35, 31.52], [4.22, 4.72, 29.79]], "relaxed_positions_A": [[-3.1, 6.24, 7.53], [-1.33, 7.89, 7.52], [1.37, 4.56, 7.52], [-3.11, 9.31, 9.23], [-0.0, 12.42, 9.3], [-4.66, 7.75, 11.04], [4.66, 4.67, 11.04], [0.0, 3.11, 12.36], [-3.11, 6.21, 12.36], [1.57, 4.65, 13.7], [-1.57, 7.78, 13.7], [0.0, 0.0, 15.45], [3.11, 3.11, 15.45], [4.65, 4.65, 17.21], [1.57, 1.57, 17.21], [-3.11, 6.21, 18.54], [0.0, 3.11, 18.54], [-1.54, 7.75, 19.87], [1.54, 4.67, 19.87], [3.11, 3.11, 21.63], [0.0, 0.0, 21.63], [1.54, 1.54, 23.38], [4.67, 4.67, 23.38], [0.0, 3.11, 24.71], [-3.11, 6.21, 24.71], [1.64, 4.54, 26.02], [-1.51, 7.72, 26.07], [5.46, 5.89, 27.75], [-2.73, 9.55, 27.83], [0.12, 9.46, 29.87], [-4.52, 7.51, 29.51], [5.3, 7.09, 30.23], [3.11, 6.24, 7.53], [-1.33, 1.68, 7.52], [1.37, 10.78, 7.52], [3.1, 9.31, 9.23], [-0.0, 6.21, 9.3], [1.55, 7.75, 11.04], [-1.56, 4.67, 11.04], [0.0, 9.32, 12.36], [3.11, 6.21, 12.36], [-4.65, 4.65, 13.7], [-1.57, 1.57, 13.7], [0.0, 6.21, 15.45], [-3.11, 3.11, 15.45], [-1.57, 4.65, 17.21], [1.57, 7.78, 17.21], [3.11, 6.21, 18.54], [0.0, 9.32, 18.54], [4.67, 7.75, 19.87], [1.54, 10.89, 19.87], [-3.11, 3.11, 21.63], [0.0, 6.21, 21.63], [1.54, 7.75, 23.38], [-1.54, 4.67, 23.38], [0.0, 9.32, 24.71], [3.11, 6.21, 24.71], [1.41, 11.01, 26.11], [-1.65, 1.71, 25.98], [0.81, 6.84, 27.47], [2.62, 9.08, 27.77], [-1.6, 5.32, 29.54], [1.72, 5.08, 30.09], [3.2, 6.95, 29.14], [-2.13, 4.38, 42.92], [0.35, 3.12, 42.31], [-1.52, 2.51, 40.91], [-0.27, 4.99, 39.65], [2.22, 3.74, 38.57], [0.36, 3.13, 37.35], [-2.13, 4.37, 36.19], [0.4, 3.16, 35.03], [-1.7, 2.46, 34.25], [-0.28, 4.91, 32.69], [2.52, 3.02, 31.3], [0.03, 3.17, 30.38], [0.35, 9.35, 42.92], [2.84, 8.09, 42.31], [0.97, 7.48, 40.91], [2.22, 9.96, 39.65], [-1.5, 2.5, 38.57], [2.84, 8.1, 37.35], [0.36, 9.34, 36.19], [2.47, 7.99, 34.99], [0.93, 7.42, 33.3], [-3.94, 3.91, 32.55], [-1.59, 2.38, 32.0], [-2.42, 3.05, 29.98], [-3.37, 8.11, 42.92], [-0.89, 6.85, 42.31], [-2.76, 6.24, 40.91], [-1.51, 8.72, 39.65], [0.98, 7.47, 38.57], [-0.88, 6.85, 37.35], [-3.37, 8.1, 36.19], [-0.73, 6.86, 34.99], [-2.68, 6.23, 33.76], [-1.39, 8.72, 32.66], [2.14, 7.91, 31.17], [-0.06, 6.98, 30.9], [5.32, 6.86, 42.92], [-4.62, 5.61, 42.31], [-0.27, 11.21, 40.91], [0.98, 1.26, 39.65], [-2.75, 6.23, 38.57], [-4.61, 5.61, 37.35], [5.33, 6.85, 36.19], [-4.53, 5.64, 35.06], [-0.23, 11.24, 33.88], [0.97, 1.26, 32.76], [-2.79, 6.7, 31.31], [-4.12, 4.91, 29.87], [1.6, 5.62, 42.92], [4.08, 4.37, 42.31], [2.21, 3.75, 40.91], [3.46, 6.23, 39.65], [-0.26, 11.2, 38.57], [4.09, 4.37, 37.35], [1.6, 5.61, 36.19], [4.09, 4.34, 35.05], [2.3, 3.65, 33.73], [3.49, 6.08, 32.62], [-0.19, 11.33, 31.53], [4.26, 4.72, 29.79]], "largest_force_eV_per_A": 0.038}, "notes_on_the_results": {"known_limit": "Against measurements of liquid metals on crystals with a gap, this method's works of separation did worse than predicting no change. They are those of ideal, clean faces, and can be many times the measured ones, above all on diamond, SiC and nitrides. Our DFT code often warns that a k-mesh, which is shifted off Γ, lacks the crystal's symmetry. For 107 bulk crystals with that warning, the HSE06 gaps were within 0.1 eV of VASP's. Its effect on the slabs is untested. ", "warnings": ["Cu₂CdSnTe₄'s bare levels, and so the dipole, are those of its partly filled plane, and may be far from a real surface's. So may the line-up, where the crystals hardly bond.", "The Fermi level has reached r²SCAN's own valence band, whose carriers hold it back, so the barriers are less sure. The edges are read just behind the relaxed atoms.", "The joined cell has rearranged, moving an atom of Cu in Cu₂CdSnTe₄ by 4.3 Å and an atom of Ni in ThNi₂ by 1.5 Å, and another search could end elsewhere.", "The crystals have begun to react or mix, and the values include that. These atoms have lost at least half of their shortest bonds to their own crystal, and are bonded to the other: 1 Te of Cu₂CdSnTe₄ (from Cu to Ni), 2 Cu of Cu₂CdSnTe₄ (from Te to Ni) and 1 Te of Cu₂CdSnTe₄ (from Sn to Ni).", "Alone, the slab of Cu₂CdSnTe₄ has rearranged, moving an atom of Cu by 1.3 Å. Its bare levels are that slab's, and the work is measured against it.", "Alone, the slab of ThNi₂ has rearranged, moving an atom of Ni by 2.2 Å, much as in the joined cell. Its bare levels are that slab's, and the work is measured against it."]}, "run_times": ["structure search with the learned potential PET-MAD and D3 (124 atoms): 549 s on 16 vCPUs (AMD EPYC).", "r²SCAN+rVV10 potentials and edges of a bulk crystal in our DFT code (8 atoms): 8 s on 16 vCPUs (AMD EPYC).", "HSE06 band edges of a bulk crystal in our DFT code (8 atoms): 22 s on 16 vCPUs (Intel Xeon).", "r²SCAN+rVV10 relaxation of a slab in our DFT code, 7 runs (60 to 124 atoms): 103 to 1,204 s each on 16 vCPUs (Intel Xeon).", "r²SCAN+rVV10 single point of a slab in our DFT code, 7 runs (60 to 124 atoms): 142 to 981 s each on 16 vCPUs (Intel Xeon)."]}